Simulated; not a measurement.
{"material": "P6₃/mmc LiNbO₂(0001) on P4₁2₁2 TeO₂(101)", "family": "junctions of semiconductors and insulators", "design": {"substrate": "TeO2", "film": "LiNbO2", "fit": 1}, "method": "One abrupt interface between two stoichiometric slabs in vacuum, at 0 K, with the film strained to the substrate. Indices are on the axes of each space group's standard setting. Each crystal was relaxed beforehand in r²SCAN+rVV10 in VASP. The learned potential PET-MAD ranked its faces and endings, and with D3 chose the arrangement, and but for magnetic metals and some other magnets set the film's thinning and inner displacements and each slab's far face, which DFT holds as they are. r²SCAN+rVV10 in our DFT code (PAW, 480 eV, dipole correction) relaxed up to 6 Å on each side of the interface, and the same atoms of each slab alone, for up to three pairs of endings. The values are those of the pair with the highest work of separation less the cost of its two cuts, which is the potential's less what the bare slabs gain in DFT. Band edges are those of the unstrained bulk crystals in HSE06, plus any spin–orbit shift from r²SCAN in VASP, lined up by the atoms' potentials in each slab's middle, and followed to the interface along any field there.", "check_against_measurements": {"summary": "The valence offsets were compared with published measurements on 103 pairs, whatever face was measured, and the conduction offsets on 40, many of them derived from measured gaps. They were 0.91 and 0.93 eV off (root mean square). Half of the valence offsets were within 0.38 eV, but 19 missed by over 1 eV, and the worst by 3.9 eV. Sorted afterwards, those with a face that is said to be made neutral by a partly filled plane, or with a warning of a field, did no better than predicting no change, and those with a gap of over 6 eV were about 1.2 eV off. The work and the dipole are unchecked. About a fifth of the library was added after this comparison: most of its magnets, ordered alloys and semimetals, every crystal of over 24 atoms, and those with Pr, Nd or a noble gas.", "properties": {"valence offset": {"bar": "missed, with a mean error in a change of 0.92 eV, against a bar of 0.35 and 1.76 for predicting no change", "least_change_taken_as_resolved": "0.95 eV"}, "conduction offset": {"bar": "missed, with a mean error in a change of 0.70 eV, against a bar of 0.35 and 1.42 for predicting no change", "least_change_taken_as_resolved": "0.95 eV"}}}, "warnings": ["Nothing tests how far the two crystals would react in time, or whether this interface could be grown. Other faces, endings or oxygen contents can give very different values."], "caution": "Some of these results are doubtful; see the notes after them.", "substrate": {"formula": "TeO2", "space_group": "P4_12_12", "lattice_lengths_A": [4.776, 4.776, 7.6], "face": "(101)", "cells_in_the_ending": 1, "outer_planes_before_relaxing": "TeO₂, TeO at 0.9 Å, O at 1.2 Å, TeO at 1.7 Å", "on_the_relaxed_bare_face": "each element's outermost atom lies at a depth of 0.0 Å for O and 0.1 Å for Te", "hse06_gap_eV": 4.13, "r2scan_rvv10_gap_without_spin_orbit_coupling_eV": 3.46, "spin_orbit_coupling_included": true, "bare_ionisation_energy_eV": 7.07, "bare_electron_affinity_eV": 2.94}, "film": {"formula": "LiNbO2", "space_group": "P6_3/mmc", "lattice_lengths_A": [2.896, 2.896, 10.366], "face": "(0001)", "cells_in_the_ending": 2, "outer_planes_before_relaxing": "Li, O₂ at 1.3 Å, Nb₂ at 2.6 Å", "on_the_relaxed_bare_face": "each element's outermost atom lies at a depth of 0.0 Å for Li, 0.9 Å for O and 2.2 Å for Nb", "note": "The lattice lengths are the unstrained crystal's, and the bare levels the strained film's.", "hse06_gap_eV": 2.36, "r2scan_rvv10_gap_without_spin_orbit_coupling_eV": 1.85, "spin_orbit_coupling_included": true, "bare_ionisation_energy_eV": 1.69, "bare_electron_affinity_eV": -0.67}, "fit": "6 cells of LiNbO₂(0001) on 1 of TeO₂(101), with [01-10] along [010], in 42.9 Å² and 156 atoms; the film is strained by +3.3% and −4.8% in the plane and +0.5% along its normal", "values": {"valence_offset_eV": 3.52, "conduction_offset_eV": 1.76, "work_of_separation_J_per_m2": 1.34, "shortest_distance_across_A": 1.83, "interface_dipole_eV": -1.86, "alignment": "staggered (type II), with the lower conduction edge in TeO₂ and the higher valence edge in LiNbO₂"}, "standard_errors": {}, "definitions": {"valence_offset_eV": "The film's valence edge less the substrate's.", "conduction_offset_eV": "The film's conduction edge less the substrate's.", "work_of_separation_J_per_m2": "The energy to part the interface into two relaxed slabs, with the film still strained.", "shortest_distance_across_A": "The shortest distance between an atom of the substrate and one of the film.", "interface_dipole_eV": "How far joining raises the film's levels against the substrate's, from where a common vacuum level puts them."}, "search": ["the learned potential PET-MAD, with D3's dispersion, relaxed 32 placings, and has a work of separation of 1.75 J/m² for this one", "TeO₂ ends, before relaxing and in one cell of its face, in TeO₂, TeO at 0.9 Å, O at 1.2 Å, TeO at 1.7 Å", "LiNbO₂(0001) is made neutral by a partly filled outer plane, and ends, before relaxing and in 2 cells of its face, in Li, O₂ at 1.3 Å, Nb₂ at 2.6 Å"], "other_endings": [], "bonding": "shortest distance across 1.83 Å (Li–O, the film's atom first); contacts within 1.17 times their covalent radii and 0.7 Å of both atoms' shortest: Li–O 11.7 per nm² at 1.83–2.08 Å, O–Te 2.3 per nm² at 2.14 Å", "structure": {"cell_A": [[4.776, 0.0, 0.0], [0.0, 8.976, 0.0], [0.0, 0.0, 53.76]], "symbols": "Te O O O Te O O Te O O O Te Te O O O Te O O Te O O O Te Te O O O Te O O Te O O O Te Te O O O Te O O Te O O O Te Te O O O Te O O Te O O O Te Li O O Nb Nb O O Li Li O O Nb Nb O O Li Li O O Nb Nb O O Li Li O O Nb Nb O O Li Li O O Nb Nb O O Li Li O O Nb Nb O O Li Li O O Nb Nb O O Li Li O O Nb Nb O O Li Li O O Nb Nb O O Li Li O O Nb Nb O O Li Li O O Nb Nb O O Li Li O O Nb Nb O O Li", "substrate_atoms": 60, "positions_from_the_learned_potential_A": [[4.73, 7.47, 6.77], [0.72, 5.41, 6.91], [3.87, 0.23, 6.67], [4.03, 2.97, 7.17], [2.68, 1.7, 7.5], [3.37, 6.71, 7.85], [1.03, 8.15, 8.26], [0.17, 4.39, 8.4], [1.56, 3.12, 8.65], [1.62, 5.57, 9.54], [3.11, 1.05, 9.24], [2.27, 7.32, 9.53], [4.69, 1.4, 10.68], [0.66, 7.74, 10.84], [4.13, 3.18, 10.89], [3.63, 5.8, 11.4], [2.5, 4.29, 11.7], [3.54, 0.51, 11.91], [1.16, 1.86, 12.33], [0.11, 7.05, 12.53], [1.23, 5.57, 12.82], [1.73, 8.14, 13.34], [3.04, 3.69, 13.41], [2.28, 0.96, 13.54], [4.67, 3.95, 14.74], [0.66, 1.22, 14.87], [4.12, 5.74, 14.94], [3.62, 8.32, 15.46], [2.5, 6.83, 15.75], [3.54, 3.05, 15.95], [1.16, 4.4, 16.37], [0.11, 0.62, 16.57], [1.23, 8.11, 16.86], [1.73, 1.71, 17.38], [3.04, 6.23, 17.45], [2.28, 3.5, 17.58], [4.67, 6.49, 18.78], [0.66, 3.76, 18.92], [4.12, 8.29, 18.98], [3.62, 1.88, 19.5], [2.5, 0.4, 19.79], [3.54, 5.59, 19.99], [1.16, 6.94, 20.41], [0.11, 3.14, 20.61], [1.23, 1.64, 20.98], [1.75, 4.24, 21.47], [3.16, 8.71, 21.48], [2.32, 6.04, 21.59], [4.5, 0.07, 22.94], [0.57, 6.33, 23.11], [4.05, 1.91, 22.95], [3.64, 4.39, 23.6], [2.46, 2.92, 23.82], [3.05, 8.36, 23.99], [0.62, 0.49, 25.05], [0.07, 5.64, 24.77], [1.3, 4.24, 25.18], [1.61, 6.85, 25.6], [3.01, 2.23, 25.46], [2.16, 8.65, 25.79], [4.74, 7.17, 47.09], [3.96, 8.66, 46.24], [1.54, 7.16, 46.17], [3.15, 1.18, 44.9], [0.78, 8.66, 44.86], [3.93, 8.66, 43.56], [1.56, 7.17, 43.54], [4.75, 7.16, 42.29], [2.37, 8.66, 42.29], [3.19, 1.18, 41.02], [0.8, 8.66, 41.02], [3.97, 8.66, 39.69], [1.58, 7.16, 39.69], [3.19, 1.18, 38.36], [0.8, 8.66, 38.36], [4.77, 7.16, 37.08], [2.38, 8.66, 37.08], [3.96, 8.66, 35.81], [1.57, 7.16, 35.81], [3.18, 1.18, 34.48], [0.79, 8.66, 34.48], [3.96, 8.66, 33.15], [1.57, 7.16, 33.15], [0.01, 7.18, 31.86], [2.41, 8.66, 31.85], [3.22, 1.18, 30.6], [0.82, 8.67, 30.6], [4.0, 8.66, 29.25], [1.6, 7.17, 29.28], [3.24, 1.21, 28.01], [0.86, 8.68, 27.96], [4.5, 1.66, 26.49], [4.74, 1.18, 47.09], [3.96, 2.68, 46.24], [1.54, 1.18, 46.17], [3.15, 4.17, 44.9], [0.78, 2.68, 44.86], [3.93, 2.68, 43.56], [1.56, 1.18, 43.54], [4.75, 1.18, 42.29], [2.37, 2.68, 42.29], [3.19, 4.17, 41.02], [0.8, 2.68, 41.02], [3.97, 2.67, 39.69], [1.58, 1.18, 39.69], [3.19, 4.17, 38.36], [0.8, 2.67, 38.36], [4.77, 1.18, 37.08], [2.38, 2.68, 37.08], [3.96, 2.67, 35.81], [1.57, 1.18, 35.81], [3.18, 4.17, 34.48], [0.79, 2.68, 34.48], [3.96, 2.68, 33.15], [1.57, 1.18, 33.15], [0.02, 1.17, 31.85], [2.4, 2.67, 31.86], [3.21, 4.18, 30.63], [0.82, 2.67, 30.62], [3.99, 2.69, 29.29], [1.61, 1.18, 29.27], [3.18, 4.2, 27.98], [0.81, 2.67, 27.98], [2.08, 3.2, 26.72], [4.74, 4.17, 47.09], [3.96, 5.67, 46.24], [1.54, 4.17, 46.17], [3.15, 7.17, 44.9], [0.78, 5.67, 44.86], [3.93, 5.67, 43.56], [1.56, 4.18, 43.54], [4.75, 4.17, 42.29], [2.37, 5.67, 42.29], [3.19, 7.16, 41.02], [0.8, 5.67, 41.02], [3.97, 5.67, 39.69], [1.58, 4.17, 39.69], [3.19, 7.16, 38.36], [0.8, 5.67, 38.36], [4.77, 4.17, 37.08], [2.38, 5.67, 37.08], [3.96, 5.67, 35.81], [1.57, 4.17, 35.81], [3.18, 7.16, 34.48], [0.79, 5.67, 34.48], [3.96, 5.67, 33.15], [1.57, 4.17, 33.15], [0.0, 4.18, 31.87], [2.4, 5.68, 31.87], [3.21, 7.18, 30.61], [0.82, 5.68, 30.64], [4.0, 5.67, 29.29], [1.59, 4.18, 29.32], [3.21, 7.14, 28.0], [0.84, 5.65, 28.05], [2.37, 5.74, 26.9]], "relaxed_positions_A": [[4.73, 7.47, 6.77], [0.72, 5.41, 6.91], [3.87, 0.23, 6.67], [4.03, 2.97, 7.17], [2.68, 1.7, 7.5], [3.37, 6.71, 7.85], [1.03, 8.15, 8.26], [0.17, 4.39, 8.4], [1.56, 3.12, 8.65], [1.62, 5.57, 9.54], [3.11, 1.05, 9.24], [2.27, 7.32, 9.53], [4.69, 1.4, 10.68], [0.66, 7.74, 10.84], [4.13, 3.18, 10.89], [3.63, 5.8, 11.4], [2.5, 4.29, 11.7], [3.54, 0.51, 11.91], [1.16, 1.86, 12.33], [0.11, 7.05, 12.53], [1.23, 5.57, 12.82], [1.73, 8.14, 13.34], [3.04, 3.69, 13.41], [2.28, 0.96, 13.54], [4.67, 3.95, 14.74], [0.66, 1.22, 14.87], [4.12, 5.74, 14.94], [3.62, 8.32, 15.46], [2.5, 6.83, 15.75], [3.54, 3.05, 15.95], [1.16, 4.4, 16.37], [0.11, 0.62, 16.57], [1.23, 8.11, 16.86], [1.73, 1.71, 17.38], [3.04, 6.23, 17.45], [2.28, 3.5, 17.58], [4.67, 6.49, 18.78], [0.66, 3.76, 18.92], [4.12, 8.29, 18.98], [3.62, 1.88, 19.5], [2.5, 0.4, 19.79], [3.54, 5.59, 19.99], [1.16, 6.94, 20.41], [0.11, 3.14, 20.62], [1.25, 1.66, 20.92], [1.73, 4.25, 21.43], [3.13, 8.73, 21.46], [2.28, 6.04, 21.63], [4.5, 0.04, 23.0], [0.59, 6.3, 23.04], [4.05, 1.88, 22.93], [3.64, 4.4, 23.5], [2.49, 2.91, 23.78], [3.14, 8.26, 24.01], [0.64, 0.53, 25.02], [0.06, 5.63, 24.72], [1.3, 4.27, 25.09], [1.52, 6.85, 25.55], [3.06, 2.31, 25.42], [2.04, 8.62, 25.95], [4.71, 7.16, 47.03], [3.94, 8.65, 46.17], [1.51, 7.16, 46.11], [3.12, 1.18, 44.83], [0.75, 8.65, 44.8], [3.91, 8.66, 43.5], [1.54, 7.16, 43.47], [4.72, 7.16, 42.23], [2.34, 8.65, 42.23], [3.16, 1.17, 40.95], [0.77, 8.65, 40.95], [3.94, 8.65, 39.62], [1.55, 7.16, 39.62], [3.16, 1.17, 38.29], [0.77, 8.65, 38.29], [4.74, 7.16, 37.02], [2.35, 8.65, 37.02], [3.93, 8.65, 35.74], [1.54, 7.16, 35.74], [3.15, 1.17, 34.41], [0.76, 8.65, 34.41], [3.93, 8.65, 33.08], [1.54, 7.16, 33.08], [-0.02, 7.17, 31.8], [2.38, 8.66, 31.78], [3.21, 1.16, 30.52], [0.81, 8.65, 30.5], [3.99, 8.65, 29.15], [1.6, 7.15, 29.19], [3.22, 1.2, 27.9], [0.88, 8.66, 27.75], [4.47, 1.7, 26.47], [4.71, 1.18, 47.03], [3.94, 2.67, 46.17], [1.51, 1.17, 46.11], [3.12, 4.17, 44.83], [0.75, 2.67, 44.8], [3.91, 2.67, 43.5], [1.54, 1.18, 43.47], [4.72, 1.17, 42.23], [2.34, 2.67, 42.23], [3.16, 4.17, 40.95], [0.77, 2.67, 40.95], [3.94, 2.67, 39.62], [1.55, 1.17, 39.62], [3.16, 4.16, 38.29], [0.77, 2.67, 38.29], [4.74, 1.17, 37.02], [2.35, 2.67, 37.02], [3.93, 2.67, 35.74], [1.54, 1.17, 35.74], [3.15, 4.17, 34.41], [0.76, 2.67, 34.41], [3.93, 2.67, 33.08], [1.54, 1.17, 33.08], [-0.01, 1.17, 31.79], [2.37, 2.67, 31.81], [3.19, 4.17, 30.55], [0.8, 2.65, 30.54], [3.98, 2.68, 29.21], [1.61, 1.18, 29.19], [3.16, 4.19, 27.89], [0.79, 2.65, 27.89], [2.07, 3.2, 26.68], [4.71, 4.17, 47.03], [3.94, 5.66, 46.17], [1.51, 4.17, 46.11], [3.12, 7.16, 44.83], [0.75, 5.66, 44.8], [3.91, 5.67, 43.5], [1.54, 4.17, 43.47], [4.72, 4.16, 42.23], [2.34, 5.66, 42.23], [3.16, 7.16, 40.95], [0.77, 5.66, 40.95], [3.94, 5.66, 39.62], [1.55, 4.16, 39.62], [3.16, 7.16, 38.29], [0.77, 5.66, 38.29], [4.74, 4.17, 37.02], [2.35, 5.66, 37.02], [3.93, 5.66, 35.74], [1.54, 4.16, 35.74], [3.15, 7.16, 34.41], [0.76, 5.66, 34.41], [3.93, 5.66, 33.08], [1.54, 4.17, 33.08], [-0.03, 4.17, 31.82], [2.37, 5.67, 31.81], [3.2, 7.17, 30.52], [0.8, 5.67, 30.55], [3.98, 5.66, 29.21], [1.58, 4.17, 29.24], [3.18, 7.13, 27.87], [0.82, 5.63, 27.95], [2.34, 5.69, 26.83]], "largest_force_eV_per_A": 0.052}, "notes_on_the_results": {"warnings": ["Alone, the slab of LiNbO₂ has states deep in its gap, as a face that isn't fully reconstructed does. Its bare levels, the dipole and the work may therefore be far from a real surface's, and so may the line-up where the crystals hardly bond.", "The joined cell has rearranged, moving an atom of Li in LiNbO₂ by 3.3 Å, and another search could end elsewhere."]}, "run_times": ["structure search with the learned potential PET-MAD and D3 (156 atoms): 410 s on 16 vCPUs (AMD EPYC).", "r²SCAN+rVV10 potentials and edges of a bulk crystal in our DFT code, 2 runs (8 to 12 atoms): 5 to 8 s each on 16 vCPUs (AMD EPYC).", "HSE06 band edges of a bulk crystal in our DFT code, 2 runs (8 to 12 atoms): 5 to 10 s each on 16 vCPUs (AMD EPYC).", "r²SCAN+rVV10 relaxation of a slab in our DFT code, 2 runs (60 to 156 atoms): 55 to 400 s each on 16 vCPUs (AMD EPYC).", "r²SCAN+rVV10 single point of a slab in our DFT code, 2 runs (60 to 156 atoms): 34 to 239 s each on 16 vCPUs (AMD EPYC).", "r²SCAN+rVV10 relaxation of a slab in our DFT code (96 atoms): 117 s on 16 vCPUs (AMD EPYC).", "r²SCAN+rVV10 single point of a slab in our DFT code (96 atoms): 124 s on 16 vCPUs (AMD EPYC)."]}